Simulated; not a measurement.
{"subject": "Diffusion of B as an interstitial, or on a site beside an interstitial Si atom, at charge 0, along the Σ5 (210)[001] symmetric tilt boundary of Si (diamond)", "series": ["Interstitials diffusing along the Σ5 (210)[001] symmetric tilt boundary of Si (diamond), in which the moving element or its charge changes", "Diffusion of B as an interstitial, or on a site beside an interstitial Si atom, at charge 0, along grain boundaries of Si (diamond), in which the boundary changes"], "method": "Plane-wave PAW r²SCAN, at a cutoff of 300 eV, with no spin–orbit coupling, zero-point energy, tunnelling or entropy. The periodic cell has 144 sites and one defect, 10.2 Å from its images. Its size is fixed, as are the atoms at its second boundary, 14.6 Å away. The perfect crystal's cell has 216 sites, and meshes that are about as dense. A learned potential proposed the defect's forms and the hops between them, some of several atoms at once, within about 4.5 Å of the boundary. An optimiser of ours then relaxed on r²SCAN's forces the forms that might be lowest, and the forms and saddles of the lowest routes, aiming at 0.03 eV/Å, on 5 k-points and with a Gaussian smearing of 0.01 eV. It passed by those of the host's hops that the potential, corrected by the case's DFT results, put about 0.3 eV or more under their route's top. For some lesser hop it found only a path that stays under the route's top, and no saddle. Each relaxed hop was traced from end to end, in steps that move no atom by more than about 0.7 Å, so a short one may have no points but its ends and its top. No frequencies were calculated. Each energy is a single point on 5 k-points, with a search for lower electronic states, extrapolated from a smearing of 0.01 eV. In the hybrids that search is the program's lighter one. The other methods are such single points on r²SCAN's deciding structures, on 5 k-points, scaled to their own volume of Si: HSE06 (300 eV, lengths × 0.999), DD-PBE0 (300 eV, lengths × 1.0024) and PBEsol (300 eV, lengths × 0.9978). Lengths, charges and moments are r²SCAN's. DD-PBE0 is a dielectric-dependent hybrid, whose share of exact exchange, 0.085, is one over r²SCAN's electronic permittivity of the host. Levels are means over the k-points, counted from the perfect crystal's valence edge. One with little share near the defect is the host's. A route is a chain of hops that carries B on without end, at least partly along the named direction, and its migration barrier is its highest point over that defect's lowest form. A guest and its vacancy or extra atom travel together, within about half the cell's width, so routes on which they part are left out. Each migration barrier counts from the lowest state in its own cell, so where the boundary binds the mover it can have a higher one than the crystal and still carry more.", "known_errors": "In random cases with a gap, a second search, twice as hard and on another potential, changed the easiest direction's value by 0.14 eV on average (10% of the mean value), and by over 0.1 eV in 2 of 12, and the other direction's by 0.05 eV on average (3% of the mean value), and by over 0.1 eV in 1 of 10. In tests, mostly of metals' grain boundaries, a new search in a cell of about twice the area changed the easiest direction's value by 0.15 eV on average (8% of the mean value), and by over 0.1 eV in 7 of 12, and the other direction's by 0.13 eV on average (6% of the mean value), and by over 0.1 eV in 3 of 11. One ordered boundary or interface at 0 K isn't a real one, which is more disordered and has many routes.", "lab_check": "Too few measurements could be compared to pass or fail our migration barriers in semiconductors. The mean error of r²SCAN was 1.39 eV for 5 activation energies of guests in polycrystalline Si, two of them of one guest (51% of their size, with 4 of ours too low). A dopant's measured one includes the cost of forming the defect that carries it, which a migration barrier doesn't. Counted instead from the dopant on its site, as we did only afterwards, As's two values are 30 and 33% too low.", "clean_boundary": {"method": "r²SCAN", "crystal": "diamond", "sigma": 5, "disorientation_deg": 36.87, "energy_J_m2": 0.424, "excess_volume_A": 0.03, "work_of_separation_J_m2": 2.96, "roomiest_hole_radius_A": 2.53, "roomiest_hole_radius_in_the_bulk_A": 2.36, "repeat_in_coincidence_cells": 1, "found_by": "A search of 1,396 trials on interatomic potentials, ranked by the learned PET-MAD, varied the grains' slide, the boundary's number of atoms and its repeat, at the crystal's composition. r²SCAN relaxed the lowest candidates, and this is the lowest of those that ended soundly, or the simplest that ties with it."}, "gap_of_the_perfect_crystal_eV": {"r²SCAN": 0.77, "HSE06": 1.13, "DD-PBE0": 0.99, "PBEsol": 0.47}, "doubts": ["Some of these results are doubtful; see the notes after them."], "in_the_perfect_crystal": [{"defect": "B as an interstitial, or on a site beside an interstitial Si atom", "searched": {"PET-MAD": {"starts": 104, "forms": 9, "paths": 348}, "r²SCAN": {"forms": 4, "paths": 3, "further_tops_looked_at": 17}}, "forms": [{"form": "A", "B": {"neighbours_A": {"Si": [2.02, 2.09, 2.24, 2.25, 2.25]}, "next_atom_beyond_those_A": 3.74, "Voronoi_volume_A3": 14.6, "from_the_nearest_Si_site_A": 0.06, "Bader_charge_e": -1.57, "moment_muB": 0.0}, "Si_atom_farthest_off_a_site": {"neighbours_A": {"B": [2.02]}, "next_atom_beyond_those_A": 2.5, "Voronoi_volume_A3": 14.7, "from_the_nearest_Si_site_A": 1.96}, "B_to_that_A": 2.02, "host_atoms_well_off_their_sites": 1, "levels": {"r²SCAN": {"highest_filled": {"eV": 0.93, "share_near_the_defect": 0.15}, "lowest_empty": {"eV": 1.0, "share_near_the_defect": 0.19}}, "HSE06": {"highest_filled": {"eV": 1.29, "share_near_the_defect": 0.16}, "lowest_empty": {"eV": 1.36, "share_near_the_defect": 0.18}}}, "over_the_lowest_form_eV": {"r²SCAN": 0.0}}, {"form": "B", "B": {"neighbours_A": {"Si": [1.85, 1.94, 1.94]}, "next_atom_beyond_those_A": 3.24, "Voronoi_volume_A3": 16.5, "from_the_nearest_Si_site_A": 1.16, "Bader_charge_e": -2.13, "moment_muB": 0.32}, "levels": {"r²SCAN": {"highest_filled": {"eV": 0.52, "share_near_the_defect": 0.42}, "lowest_empty": {"eV": 0.77, "share_near_the_defect": 0.3}, "cell_moment_muB": 1.0}}, "over_the_lowest_form_eV": {"r²SCAN": 0.09}}, {"form": "C", "B": {"neighbours_A": {"Si": [2.19, 2.19, 2.19, 2.31, 2.31, 2.31]}, "next_atom_beyond_those_A": 3.33, "Voronoi_volume_A3": 14.3, "from_the_nearest_Si_site_A": 2.23, "Bader_charge_e": -0.76, "moment_muB": 0.28}, "levels": {"r²SCAN": {"highest_filled": {"eV": 0.09, "share_near_the_defect": 0.41}, "lowest_empty": {"eV": 0.71, "share_near_the_defect": 0.33}, "cell_moment_muB": 1.0}}, "over_the_lowest_form_eV": {"r²SCAN": 0.19}}], "main_hops": [{"hop": 1, "between_forms": ["B", "A"], "atoms_that_move_A": [["Si", 1.66], ["B", 1.13]], "B_at_the_top": {"neighbours_A": {"Si": [1.92, 1.97, 2.04]}, "next_atom_beyond_those_A": 2.77, "Voronoi_volume_A3": 17.5, "Bader_charge_e": -1.81, "moment_muB": 0.12}, "levels": {"r²SCAN": {"highest_filled": {"eV": 0.24, "share_near_the_defect": 0.54}, "lowest_empty": {"eV": 0.6, "share_near_the_defect": 0.49}, "cell_moment_muB": 1.0}}, "top_over_its_two_ends_eV": {"r²SCAN": [0.11, 0.2]}, "top_over_the_lowest_form_eV": {"r²SCAN": 0.2}}, {"hop": 2, "between_forms": ["B", "C"], "atoms_that_move_A": [["B", 1.37]], "B_at_the_top": {"neighbours_A": {"Si": [1.98, 2.01, 2.01]}, "next_atom_beyond_those_A": 2.58, "Voronoi_volume_A3": 14.7, "moment_muB": 0.3}, "levels": {"r²SCAN": {"highest_filled": {"eV": 0.08, "share_near_the_defect": 0.49}, "lowest_empty": {"eV": 0.77, "share_near_the_defect": 0.31}, "cell_moment_muB": 1.0}, "HSE06": {"highest_filled": {"eV": 0.22, "share_near_the_defect": 0.51}, "lowest_empty": {"eV": 1.11, "share_near_the_defect": 0.33}, "cell_moment_muB": 1.0}}, "top_over_its_two_ends_eV": {"r²SCAN": [0.18, 0.08]}, "top_over_the_lowest_form_eV": {"r²SCAN": 0.27}}], "lowest_route_in_any_direction": {"hops_in_a_repeat": 4, "repeat_A": 3.85, "highest_hop": 2, "migration_barrier_eV": {"r²SCAN": 0.27, "HSE06": 0.32, "DD-PBE0": 0.39, "PBEsol": 0.73}}}], "at_the_boundary": [{"defect": "B as an interstitial, or on a site beside an interstitial Si atom", "searched": {"PET-MAD": {"starts": 181, "forms": 106, "paths": 238}, "r²SCAN": {"forms": 14, "paths": 12, "further_tops_looked_at": 21}}, "forms": [{"form": "A", "B": {"height_A": 1.8, "neighbours_A": {"Si": [1.91, 2.0, 2.0, 2.24]}, "next_atom_beyond_those_A": 3.4, "Voronoi_volume_A3": 16.0, "from_the_nearest_Si_site_A": 0.7, "moment_muB": 0.0}, "Si_atom_farthest_off_a_site": {"height_A": 0.02, "neighbours_A": {"B": [1.91], "Si": [2.29, 2.5, 2.58, 2.59]}, "next_atom_beyond_those_A": 3.46, "Voronoi_volume_A3": 19.4, "from_the_nearest_Si_site_A": 1.34}, "B_to_that_A": 1.91, "host_atoms_well_off_their_sites": 1, "levels": {"r²SCAN": {"highest_filled": {"eV": 0.36, "share_near_the_defect": 0.43}, "lowest_empty": {"eV": 0.97, "share_near_the_defect": 0.27}, "cell_moment_muB": 0.2}, "HSE06": {"highest_filled": {"eV": 0.2, "share_near_the_defect": 0.44}, "lowest_empty": {"eV": 0.85, "share_near_the_defect": 0.44}, "cell_moment_muB": 1.0}}, "over_the_lowest_form_eV": {"r²SCAN": 0.0}}, {"form": "B", "B": {"height_A": 0.81, "neighbours_A": {"Si": [1.98, 2.01, 2.02, 2.02]}, "next_atom_beyond_those_A": 2.97, "Voronoi_volume_A3": 14.9, "from_the_nearest_Si_site_A": 1.56, "moment_muB": 0.32}, "levels": {"r²SCAN": {"highest_filled": {"eV": 0.17, "share_near_the_defect": 0.45}, "lowest_empty": {"eV": 0.9, "share_near_the_defect": 0.35}, "cell_moment_muB": 1.0}}, "over_the_lowest_form_eV": {"r²SCAN": 0.44}}, {"form": "C", "B": {"height_A": 0.82, "neighbours_A": {"Si": [1.92, 1.96, 1.99]}, "next_atom_beyond_those_A": 3.1, "Voronoi_volume_A3": 17.4, "from_the_nearest_Si_site_A": 0.91, "moment_muB": 0.06}, "Si_atom_farthest_off_a_site": {"height_A": 0.64, "neighbours_A": {"B": [1.92], "Si": [2.3, 2.34]}, "next_atom_beyond_those_A": 2.7, "Voronoi_volume_A3": 19.2, "from_the_nearest_Si_site_A": 1.08}, "B_to_that_A": 1.92, "host_atoms_well_off_their_sites": 1, "levels": {"r²SCAN": {"highest_filled": {"eV": 0.24, "share_near_the_defect": 0.51}, "lowest_empty": {"eV": 0.72, "share_near_the_defect": 0.47}, "cell_moment_muB": 1.0}}, "over_the_lowest_form_eV": {"r²SCAN": 0.45}}, {"form": "D", "B": {"height_A": 0.01, "neighbours_A": {"Si": [1.93, 1.94, 2.12, 2.15, 2.16]}, "next_atom_beyond_those_A": 3.47, "Voronoi_volume_A3": 13.5, "from_the_nearest_Si_site_A": 1.58, "moment_muB": 0.0}, "levels": {"r²SCAN": {"highest_filled": {"eV": 1.0, "share_near_the_defect": 0.26}, "lowest_empty": {"eV": 1.01, "share_near_the_defect": 0.24}, "cell_moment_muB": 0.17}}, "over_the_lowest_form_eV": {"r²SCAN": 0.47}}, {"form": "E", "B": {"height_A": 0.81, "neighbours_A": {"Si": [1.84, 1.92, 1.94]}, "next_atom_beyond_those_A": 3.07, "Voronoi_volume_A3": 17.2, "from_the_nearest_Si_site_A": 0.99, "moment_muB": 0.3}, "host_atoms_well_off_their_sites": 1, "levels": {"r²SCAN": {"highest_filled": {"eV": 0.53, "share_near_the_defect": 0.47}, "lowest_empty": {"eV": 0.94, "share_near_the_defect": 0.26}, "cell_moment_muB": 1.0}}, "over_the_lowest_form_eV": {"r²SCAN": 0.61}}, {"form": "F", "B": {"height_A": 0.89, "neighbours_A": {"Si": [1.91, 1.92, 1.94]}, "next_atom_beyond_those_A": 3.3, "Voronoi_volume_A3": 18.4, "from_the_nearest_Si_site_A": 1.05, "moment_muB": 0.03}, "host_atoms_well_off_their_sites": 1, "levels": {"r²SCAN": {"highest_filled": {"eV": 0.42, "share_near_the_defect": 0.35}, "lowest_empty": {"eV": 0.97, "share_near_the_defect": 0.21}, "cell_moment_muB": 1.0}}, "over_the_lowest_form_eV": {"r²SCAN": 0.96}}, {"form": "G", "B": {"height_A": 0.77, "neighbours_A": {"Si": [1.92, 1.93, 2.08, 2.08]}, "next_atom_beyond_those_A": 3.45, "Voronoi_volume_A3": 15.2, "from_the_nearest_Si_site_A": 1.58, "moment_muB": 0.02}, "levels": {"r²SCAN": {"highest_filled": {"eV": 0.59, "share_near_the_defect": 0.37}, "lowest_empty": {"eV": 1.01, "share_near_the_defect": 0.23}, "cell_moment_muB": 0.2}}, "over_the_lowest_form_eV": {"r²SCAN": 0.99}}], "main_hops": [{"hop": 1, "between_forms": ["D", "C"], "atoms_that_move_A": [["B", 2.31], ["Si", 1.12]], "B_at_the_top": {"height_A": 0.94, "neighbours_A": {"Si": [1.87, 1.91, 2.18]}, "next_atom_beyond_those_A": 2.53, "Voronoi_volume_A3": 16.2, "moment_muB": 0.3}, "levels": {"r²SCAN": {"highest_filled": {"eV": 0.33, "share_near_the_defect": 0.52}, "lowest_empty": {"eV": 0.95, "share_near_the_defect": 0.35}, "cell_moment_muB": 1.0}}, "top_over_its_two_ends_eV": {"r²SCAN": [0.38, 0.4]}, "top_over_the_lowest_form_eV": {"r²SCAN": 0.85}}, {"hop": 2, "between_forms": ["one that isn't listed", "E"], "atoms_that_move_A": [["Si", 1.53], ["B", 0.84]], "B_at_the_top": {"height_A": 0.69, "neighbours_A": {"Si": [1.87, 1.98, 2.0]}, "next_atom_beyond_those_A": 2.62, "Voronoi_volume_A3": 15.9, "moment_muB": 0.01}, "levels": {"r²SCAN": {"highest_filled": {"eV": 0.1, "share_near_the_defect": 0.42}, "lowest_empty": {"eV": 0.53, "share_near_the_defect": 0.45}, "cell_moment_muB": 1.0}, "HSE06": {"highest_filled": {"eV": 0.15, "share_near_the_defect": 0.43}, "lowest_empty": {"eV": 0.84, "share_near_the_defect": 0.46}, "cell_moment_muB": 1.0}}, "top_over_the_lowest_form_eV": {"r²SCAN": 1.02}}, {"hop": 3, "between_forms": ["G", "one that isn't listed"], "atoms_that_move_A": [["B", 1.0], ["Si", 0.99]], "B_at_the_top": {"height_A": 0.94, "neighbours_A": {"Si": [1.89, 1.94, 2.01, 2.42]}, "next_atom_beyond_those_A": 3.42, "Voronoi_volume_A3": 15.9, "moment_muB": 0.06}, "levels": {"r²SCAN": {"highest_filled": {"eV": 0.1, "share_near_the_defect": 0.53}, "lowest_empty": {"eV": 0.74, "share_near_the_defect": 0.45}, "cell_moment_muB": 1.0}}, "top_over_the_lowest_form_eV": {"r²SCAN": 1.03}}, {"hop": 4, "between_forms": ["F", "one that isn't listed"], "atoms_that_move_A": [["B", 0.79]], "B_at_the_top": {"height_A": 1.02, "neighbours_A": {"Si": [1.89, 1.93, 1.96]}, "next_atom_beyond_those_A": 2.77, "Voronoi_volume_A3": 17.9, "moment_muB": 0.06}, "levels": {"r²SCAN": {"highest_filled": {"eV": 0.43, "share_near_the_defect": 0.31}, "lowest_empty": {"eV": 0.8, "share_near_the_defect": 0.28}, "cell_moment_muB": 1.0}, "HSE06": {"highest_filled": {"eV": 0.54, "share_near_the_defect": 0.32}, "lowest_empty": {"eV": 1.13, "share_near_the_defect": 0.29}, "cell_moment_muB": 1.0}}, "top_over_the_lowest_form_eV": {"r²SCAN": 1.04}}, {"hop": 5, "between_forms": ["B", "E"], "atoms_that_move_A": [["B", 1.77]], "B_at_the_top": {"height_A": 0.91, "neighbours_A": {"Si": [1.88, 1.91, 1.96, 2.19]}, "next_atom_beyond_those_A": 2.81, "Voronoi_volume_A3": 14.3, "moment_muB": 0.14}, "levels": {"r²SCAN": {"highest_filled": {"eV": 0.45, "share_near_the_defect": 0.5}, "lowest_empty": {"eV": 0.84, "share_near_the_defect": 0.4}, "cell_moment_muB": 1.0}, "HSE06": {"highest_filled": {"eV": 0.62, "share_near_the_defect": 0.51}, "lowest_empty": {"eV": 1.19, "share_near_the_defect": 0.4}, "cell_moment_muB": 1.0}}, "top_over_its_two_ends_eV": {"r²SCAN": [0.62, 0.45]}, "top_over_the_lowest_form_eV": {"r²SCAN": 1.06}}, {"hop": 6, "between_forms": ["F", "G"], "atoms_that_move_A": [["B", 0.83]], "B_at_the_top": {"height_A": 0.77, "neighbours_A": {"Si": [1.9, 1.92, 2.0]}, "next_atom_beyond_those_A": 2.53, "Voronoi_volume_A3": 16.5, "moment_muB": 0.27}, "levels": {"r²SCAN": {"highest_filled": {"eV": 0.38, "share_near_the_defect": 0.44}, "lowest_empty": {"eV": 0.9, "share_near_the_defect": 0.33}, "cell_moment_muB": 1.0}, "HSE06": {"highest_filled": {"eV": 0.54, "share_near_the_defect": 0.45}, "lowest_empty": {"eV": 1.24, "share_near_the_defect": 0.35}, "cell_moment_muB": 1.0}}, "top_over_its_two_ends_eV": {"r²SCAN": [0.14, 0.1]}, "top_over_the_lowest_form_eV": {"r²SCAN": 1.09}}], "lowest_route_along_[001]": {"hops_in_a_repeat": 7, "repeat_A": {"[001]": 5.44, "[1-20]": 0.0}, "highest_hop": 5, "migration_barrier_eV": {"r²SCAN": 1.06, "HSE06": 1.06, "DD-PBE0": 1.02, "PBEsol": 1.09}}, "lowest_route_along_[1-20]": {"hops_in_a_repeat": 9, "repeat_A": {"[001]": 2.72, "[1-20]": 6.09}, "highest_hop": 6, "migration_barrier_eV": {"r²SCAN": 1.09, "HSE06": 1.12, "DD-PBE0": 1.09, "PBEsol": 1.11}}}], "result": {"in the perfect crystal": {"migration_barrier_eV": {"r²SCAN": 0.27, "HSE06": 0.32, "DD-PBE0": 0.39, "PBEsol": 0.73}}, "along [001]": {"migration_barrier_eV": {"r²SCAN": 1.06, "HSE06": 1.06, "DD-PBE0": 1.02, "PBEsol": 1.09}}, "along [1-20]": {"migration_barrier_eV": {"r²SCAN": 1.09, "HSE06": 1.12, "DD-PBE0": 1.09, "PBEsol": 1.11}}, "segregation_energy_eV_negative_if_bound": {"r²SCAN": -1.16, "HSE06": -1.19, "DD-PBE0": -1.03, "PBEsol": -0.61}, "easiest_top_over_the_lowest_state_in_the_perfect_crystal_eV": {"r²SCAN": -0.11, "HSE06": -0.12, "DD-PBE0": -0.01, "PBEsol": 0.47}, "easiest_direction_less_the_perfect_crystal_eV": {"r²SCAN": 0.79, "HSE06": 0.75, "DD-PBE0": 0.63, "PBEsol": 0.36}, "agreement": "The methods agree on the sign. In r²SCAN, HSE06, DD-PBE0 and PBEsol the migration barrier is higher along the boundary. They span 0.43 eV, or 54% of the largest.", "with_the_segregation_energy_counted": {"about": "That difference plus the segregation energy is the change in the activation energy of the flux that this defect carries, while it's dilute and in equilibrium with the perfect crystal. A strongly bound one soon fills its sites, and then gains less. Another defect may carry more.", "easiest_direction_less_the_perfect_crystal_eV": {"r²SCAN": -0.38, "HSE06": -0.44, "DD-PBE0": -0.4, "PBEsol": -0.25}, "agreement": "The methods agree on the sign. In r²SCAN, HSE06, DD-PBE0 and PBEsol that flux has a lower activation energy along the boundary. They span 0.19 eV, or 43% of the largest."}, "log10_rates": {"about": "The common logarithm of (kT/h) exp(−E/kT), per second, with that migration barrier as E. The prefactor is assumed, and entropies and correlation are left out, so it may be off by a few powers of ten. It's for a defect that is already there.", "at_400_C": {"easiest direction": {"r²SCAN": 5.2, "HSE06": 5.2, "DD-PBE0": 5.5, "PBEsol": 5.0, "spread": 0.5}, "perfect crystal": {"r²SCAN": 11.1, "HSE06": 10.8, "DD-PBE0": 10.2, "PBEsol": 7.7, "spread": 3.4}}, "at_1000_C": {"easiest direction": {"r²SCAN": 9.2, "HSE06": 9.2, "DD-PBE0": 9.4, "PBEsol": 9.1, "spread": 0.3}, "perfect crystal": {"r²SCAN": 12.4, "HSE06": 12.2, "DD-PBE0": 11.9, "PBEsol": 10.5, "spread": 1.9}}}}, "structures": {"of": "B as an interstitial, or on a site beside an interstitial Si atom, at the boundary, relaxed in r²SCAN", "cell_A": [[8.1664, 6.0868, 0.0], [-8.1664, 6.0868, 0.0], [0.0, 0.0, 29.2771]], "boundary_at_z_A": 14.64, "symbols": "Si Si Si Si Si Si Si Si Si Si Si Si Si Si Si Si Si Si Si Si Si Si Si Si Si Si Si Si Si Si Si Si Si Si Si Si Si Si Si Si Si Si Si Si Si Si Si Si Si Si Si Si Si Si Si Si Si Si Si Si Si Si Si Si Si Si Si Si Si Si Si Si Si Si Si Si Si Si Si Si Si Si Si Si Si Si Si Si Si Si Si Si Si Si Si Si Si Si Si Si Si Si Si Si Si Si Si Si Si Si Si Si Si Si Si Si Si Si Si Si Si Si Si Si Si Si Si Si Si Si Si Si Si Si Si Si Si Si Si Si Si Si Si Si B", "lowest_form_A": [[2.72, 2.88, 0.0], [-0.91, 4.26, 0.76], [0.48, 0.05, 1.11], [1.75, 1.85, 1.86], [3.69, 1.85, 27.41], [4.97, 0.05, 28.17], [0.91, 4.26, 28.52], [0.0, 8.96, 0.0], [-3.63, 10.34, 0.76], [-2.25, 6.14, 1.11], [-0.97, 7.94, 1.86], [0.97, 7.94, 27.41], [2.25, 6.14, 28.17], [-1.81, 10.34, 28.52], [5.44, 8.96, 0.0], [1.81, 10.34, 0.76], [3.2, 6.14, 1.11], [4.47, 7.94, 1.86], [6.42, 7.94, 27.41], [7.69, 6.14, 28.17], [3.63, 10.34, 28.52], [0.38, 3.62, 2.58], [1.79, 5.49, 2.95], [3.16, 1.21, 3.63], [-0.97, 3.03, 4.36], [3.12, 4.9, 4.82], [1.78, 0.61, 5.46], [0.43, 2.42, 6.14], [1.78, 4.28, 6.66], [3.13, 0.01, 7.29], [4.51, 1.83, 7.84], [3.17, 3.67, 8.46], [-0.92, 5.48, 9.12], [0.41, 1.19, 9.79], [1.79, 3.04, 10.25], [0.51, 4.87, 10.92], [4.54, 0.67, 11.42], [3.13, 2.46, 12.06], [-0.87, 4.18, 12.67], [-2.09, 6.11, 13.06], [1.86, 1.77, 13.91], [0.04, 3.22, 14.62], [3.74, 1.57, 15.45], [2.26, 6.09, 15.76], [1.01, 4.23, 16.49], [2.35, 2.38, 17.2], [0.89, 0.56, 17.61], [-0.43, 4.86, 18.29], [3.68, 3.02, 19.01], [-0.41, 1.17, 19.51], [0.94, 5.47, 20.13], [2.29, 3.65, 20.79], [0.95, 1.78, 21.34], [2.31, -0.01, 22.02], [-1.77, 4.27, 22.62], [-0.43, 2.4, 23.14], [3.66, 0.59, 23.85], [2.33, 4.88, 24.45], [0.97, 3.02, 24.92], [2.28, 1.2, 25.65], [-1.78, 5.49, 26.33], [-0.38, 3.62, 26.7], [-2.33, 9.72, 2.56], [-0.94, 11.58, 2.95], [0.44, 7.3, 3.63], [-3.7, 9.13, 4.32], [0.4, 10.99, 4.82], [-0.94, 6.69, 5.45], [-2.28, 8.52, 6.07], [-0.95, 10.38, 6.66], [0.42, 6.09, 7.28], [1.78, 7.89, 7.96], [0.44, 9.76, 8.47], [-3.65, 11.56, 9.17], [-2.28, 7.33, 9.62], [-0.94, 9.15, 10.26], [-2.28, 10.94, 11.01], [1.82, 6.68, 11.68], [0.42, 8.55, 12.06], [-3.68, 10.31, 12.83], [-4.93, 12.17, 13.55], [-0.85, 7.91, 13.91], [-2.72, 9.18, 14.67], [0.94, 8.0, 15.45], [-0.52, 12.09, 15.75], [-1.79, 10.28, 16.51], [-0.46, 8.49, 17.25], [-1.9, 6.63, 17.67], [-3.18, 10.94, 18.3], [0.87, 9.07, 19.07], [-3.12, 7.27, 19.57], [-1.8, 11.54, 20.13], [-0.47, 9.72, 20.86], [-1.8, 7.87, 21.4], [-0.4, 6.07, 21.98], [-4.5, 10.35, 22.61], [-3.17, 8.49, 23.19], [0.95, 6.68, 23.82], [-0.4, 10.97, 24.46], [-1.75, 9.11, 24.94], [-0.43, 7.29, 25.64], [-4.51, 11.57, 26.33], [-3.11, 9.71, 26.71], [3.1, 9.71, 2.58], [4.51, 11.58, 2.95], [5.88, 7.3, 3.64], [1.75, 9.12, 4.36], [5.84, 10.98, 4.82], [4.5, 6.69, 5.48], [3.15, 8.51, 6.14], [4.5, 10.37, 6.66], [5.85, 6.08, 7.32], [7.22, 7.89, 7.96], [5.88, 9.76, 8.47], [1.79, 11.58, 9.13], [3.13, 7.28, 9.79], [4.49, 9.15, 10.25], [3.17, 10.98, 10.95], [7.24, 6.66, 11.67], [5.85, 8.54, 12.03], [1.79, 10.33, 12.76], [0.48, 12.1, 13.53], [4.58, 7.99, 13.89], [2.9, 9.54, 14.68], [6.38, 7.96, 15.42], [4.54, 11.53, 14.62], [3.73, 10.44, 16.82], [5.08, 8.56, 17.26], [3.66, 6.7, 17.62], [2.15, 10.91, 18.44], [6.44, 9.13, 19.05], [2.32, 7.27, 19.5], [3.63, 11.56, 20.18], [5.01, 9.75, 20.81], [3.67, 7.88, 21.33], [5.03, 6.07, 21.97], [0.94, 10.35, 22.63], [2.3, 8.49, 23.14], [6.39, 6.68, 23.81], [5.05, 10.97, 24.46], [3.7, 9.11, 24.92], [5.01, 7.29, 25.64], [0.93, 11.57, 26.34], [2.34, 9.7, 26.7], [-3.33, 5.98, 16.43]], "top_of_the_easiest_route_A": [[2.72, 2.88, 0.0], [-0.91, 4.26, 0.76], [0.48, 0.05, 1.11], [1.75, 1.85, 1.86], [3.69, 1.85, 27.41], [4.97, 0.05, 28.17], [0.91, 4.26, 28.52], [0.0, 8.96, 0.0], [-3.63, 10.34, 0.76], [-2.25, 6.14, 1.11], [-0.97, 7.94, 1.86], [0.97, 7.94, 27.41], [2.25, 6.14, 28.17], [-1.81, 10.34, 28.52], [5.44, 8.96, 0.0], [1.81, 10.34, 0.76], [3.2, 6.14, 1.11], [4.47, 7.94, 1.86], [6.42, 7.94, 27.41], [7.69, 6.14, 28.17], [3.63, 10.34, 28.52], [0.37, 3.61, 2.58], [1.78, 5.48, 2.95], [3.14, 1.2, 3.64], [-0.99, 3.02, 4.36], [3.12, 4.87, 4.82], [1.76, 0.59, 5.47], [0.4, 2.39, 6.15], [1.77, 4.24, 6.65], [3.11, -0.02, 7.31], [4.49, 1.78, 7.95], [3.11, 3.62, 8.48], [-0.89, 5.42, 9.12], [0.34, 1.16, 9.82], [1.73, 3.02, 10.3], [0.44, 4.87, 11.02], [4.64, 0.49, 11.54], [3.27, 2.28, 11.86], [-1.03, 4.28, 12.76], [-2.24, 6.1, 13.49], [1.29, 2.1, 13.88], [-0.35, 3.4, 14.79], [3.82, 1.95, 15.39], [2.22, 6.08, 15.76], [0.96, 4.28, 16.52], [2.37, 2.51, 17.15], [0.96, 0.68, 17.59], [-0.42, 4.91, 18.32], [3.7, 3.09, 18.97], [-0.39, 1.24, 19.47], [0.94, 5.5, 20.15], [2.32, 3.69, 20.78], [0.96, 1.83, 21.31], [2.33, 0.03, 21.96], [-1.77, 4.3, 22.62], [-0.41, 2.44, 23.13], [3.68, 0.62, 23.8], [2.34, 4.91, 24.44], [0.98, 3.04, 24.91], [2.3, 1.22, 25.63], [-1.78, 5.5, 26.33], [-0.38, 3.62, 26.7], [-2.34, 9.7, 2.58], [-0.94, 11.57, 2.95], [0.42, 7.29, 3.64], [-3.7, 9.1, 4.35], [0.38, 10.97, 4.83], [-0.95, 6.67, 5.47], [-2.31, 8.49, 6.14], [-0.97, 10.35, 6.67], [0.42, 6.05, 7.28], [1.75, 7.88, 7.96], [0.4, 9.75, 8.48], [-3.72, 11.52, 9.16], [-2.24, 7.23, 9.71], [-0.99, 9.14, 10.27], [-2.41, 10.89, 11.02], [1.78, 6.7, 11.69], [0.41, 8.61, 12.04], [-3.78, 10.3, 12.94], [-5.0, 12.18, 13.55], [-0.86, 7.97, 13.87], [-2.54, 9.41, 14.71], [0.92, 7.98, 15.42], [-0.48, 12.24, 15.77], [-1.66, 10.43, 16.58], [-0.36, 8.6, 17.24], [-1.76, 6.71, 17.59], [-3.15, 11.01, 18.31], [1.0, 9.18, 19.02], [-3.11, 7.31, 19.46], [-1.76, 11.61, 20.13], [-0.41, 9.79, 20.8], [-1.76, 7.92, 21.3], [-0.4, 6.11, 21.98], [-4.47, 10.39, 22.6], [-3.13, 8.52, 23.12], [0.95, 6.71, 23.81], [-0.38, 11.0, 24.45], [-1.74, 9.13, 24.91], [-0.43, 7.3, 25.63], [-4.5, 11.58, 26.32], [-3.1, 9.71, 26.7], [3.1, 9.7, 2.58], [4.5, 11.57, 2.95], [5.86, 7.28, 3.65], [1.74, 9.1, 4.37], [5.82, 10.97, 4.83], [4.48, 6.67, 5.48], [3.13, 8.49, 6.15], [4.48, 10.35, 6.67], [5.82, 6.05, 7.33], [7.19, 7.86, 7.96], [5.86, 9.73, 8.48], [1.76, 11.57, 9.15], [3.1, 7.25, 9.79], [4.45, 9.11, 10.25], [3.15, 10.95, 10.96], [7.12, 6.65, 11.67], [5.79, 8.57, 12.06], [1.76, 10.41, 12.78], [0.38, 12.17, 13.51], [4.48, 7.98, 13.87], [2.7, 9.37, 14.65], [6.2, 7.94, 15.47], [5.01, 12.15, 15.72], [3.68, 10.39, 16.5], [4.97, 8.59, 17.29], [3.62, 6.7, 17.64], [2.28, 11.02, 18.29], [6.41, 9.18, 19.02], [2.32, 7.3, 19.51], [3.67, 11.61, 20.11], [5.02, 9.79, 20.8], [3.69, 7.92, 21.33], [5.06, 6.11, 21.97], [0.97, 10.39, 22.61], [2.31, 8.52, 23.13], [6.4, 6.71, 23.81], [5.05, 11.0, 24.45], [3.7, 9.13, 24.92], [5.02, 7.3, 25.63], [0.94, 11.58, 26.33], [2.34, 9.71, 26.7], [-5.09, 8.74, 13.72]]}, "notes_on_the_results": {"doubts": ["For B as an interstitial, or on a site beside an interstitial Si atom, at the boundary: in DD-PBE0, the program doubts its electronic state at its lowest form.", "For B as an interstitial, or on a site beside an interstitial Si atom, at the boundary: in PBEsol, its highest point along [1-20] has a filled level above the crystal's conduction edge, so the defect's own charge there may not be the cell's.", "For B as an interstitial, or on a site beside an interstitial Si atom, in the perfect crystal: in r²SCAN, HSE06, DD-PBE0 and PBEsol, its lowest form has a filled level above the crystal's conduction edge, so the defect's own charge there may not be the cell's.", "For B as an interstitial, or on a site beside an interstitial Si atom, in the perfect crystal: in DD-PBE0, the program doubts its electronic state at its lowest form."]}, "run_times": ["search for forms and paths on the learned potential PET-MAD (145 atoms): 3,747 s on 16 vCPUs (AMD EPYC).", "r²SCAN relaxations of forms, paths and saddles in the DFT code, 36 runs (145 to 217 atoms): 221 to 12,190 s each on 8 vCPUs (AMD EPYC, Intel Xeon).", "search for forms and paths on the learned potential PET-MAD, 16 runs (145 to 217 atoms): 4 to 11,876 s each on 8 vCPUs (AMD EPYC, Intel Xeon).", "r²SCAN single point, with a search for lower electronic states, in the DFT code, 19 runs (144 to 217 atoms): 147 to 1,197 s each on 8 vCPUs (AMD EPYC).", "HSE06 stresses of the perfect crystal, for its lattice, in the DFT code (2 atoms): 7 s on 16 vCPUs (AMD EPYC).", "HSE06 single point, with a search for lower electronic states, in the DFT code, 8 runs (144 to 217 atoms): 17 to 31 s each on one H200.", "r²SCAN electronic permittivity of the perfect crystal (2 atoms): 3 s on 16 vCPUs (AMD EPYC).", "DD-PBE0 stresses of the perfect crystal, for its lattice, in the DFT code (2 atoms): 12 s on 16 vCPUs (AMD EPYC).", "DD-PBE0 single point, with a search for lower electronic states, in the DFT code (145 atoms): 32 s on one H100.", "DD-PBE0 single point, with a search for lower electronic states, in the DFT code, 8 runs (144 to 217 atoms): 20 to 42 s each on one H200.", "PBEsol stresses of the perfect crystal, for its lattice, in the DFT code (2 atoms): 3 s on 16 vCPUs (AMD EPYC).", "PBEsol single point, with a search for lower electronic states, in the DFT code, 8 runs (144 to 217 atoms): 118 to 446 s each on 8 vCPUs (AMD EPYC, Intel Xeon).", "r²SCAN band edges of the perfect crystal (2 atoms): 3 s on 16 vCPUs (AMD EPYC).", "HSE06 band edges of the perfect crystal (2 atoms): 5 s on 16 vCPUs (AMD EPYC).", "DD-PBE0 band edges of the perfect crystal (2 atoms): 5 s on 16 vCPUs (AMD EPYC).", "PBEsol band edges of the perfect crystal (2 atoms): 3 s on 16 vCPUs (AMD EPYC).", "r²SCAN single point, with a search for lower electronic states, in the DFT code, in which at least one calculation stopped for want of memory (217 atoms): 717 s on 8 vCPUs (Intel Xeon).", "r²SCAN single point, with a search for lower electronic states, in the DFT code (217 atoms): 20 s on one H200.", "PBEsol single point, with a search for lower electronic states, in the DFT code, in which at least one calculation stopped for want of memory (217 atoms): 297 s on 8 vCPUs (AMD EPYC).", "PBEsol single point, with a search for lower electronic states, in the DFT code (217 atoms): 17 s on one H200.", "HSE06 single point, with a search for lower electronic states, in the DFT code (216 atoms): 27 s on one H100."]}